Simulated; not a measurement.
{"formula": "La4Pt3Sn", "space_group": "Pmm2", "property": "orbital make-up of the electronic states", "method": {"name": "r²SCAN, with Löwdin's projections of the states", "program": "our DFT code", "known_error": "In our tests on 61 crystals, our DFT code and VASP agreed within 0.05 eV on a centre and 1 point on a share nine times in ten, but another choice of orbitals often changes a share by 10 to 60% of itself, and typically moves a centre by 0.1 eV, or by 0.3 for an early metal's d and 0.7 for a metal's p."}, "notes": ["Our DFT code projects the states on free atoms' orbitals, made orthogonal by Löwdin's method, and our own script averages over energy, so counts and shares are approximate.", "A shell's centre is the mean energy of the middle 80% of its filled states, over all its element's atoms, and its marks are the means around their 10% and 90% points. Its count includes its share of the bonds, so a formally empty shell has one too.", "Energies are from the Fermi level, and states are counted down to −12 eV, or −17 for La 5d, Sn 5s and Sn 5p. A shell may have gaps between its marks, so its centre is a mean and needn't be a level. Weight in a distant band can pull a mark far out, and the centre too.", "Densities of states are of both spins, and are converged to about 5%, except beside narrow peaks and in dips. Those at the Fermi level are averaged over about 0.1 eV, so beside a steep edge they take in its tail.", "The rest of the states lies in shells that aren't named, such as most elements' outer s, or in no orbital, as between the atoms. Most metals' empty p shells aren't projected on, so their neighbours' counts and shares take in part of that weight.", "The d shell of La is wide enough to take in part of the neighbours' states, so its weight in the filled states and at the Fermi level can be too high.", "The f shell of La is empty in the free atom, so its count is mixed in from other states, and its weight in the filled states and at the Fermi level depends much on the projection.", "These states are calculated without spin–orbit coupling, which would split Pt 5d and Sn 5p."], "structure": {"cell": {"a": 4.183, "b": 4.542, "c": 11.384}, "sites": [["La", "1a", 0, 0, 0], ["La", "1b", 0, 0.5, 0.2967], ["La", "1c", 0.5, 0, 0.5109], ["La", "1d", 0.5, 0.5, 0.7681], ["Pt", "1a", 0, 0, 0.7358], ["Pt", "1b", 0, 0.5, 0.5602], ["Pt", "1c", 0.5, 0, 0.2435], ["Sn", "1d", 0.5, 0.5, 0.0718]], "relaxed_in": "r²SCAN", "starting_structure": "a guess, made by putting other elements into a known structure and scaling its cell"}, "values": {"filled_shells": {"La 5d": {"electrons_per_atom": 2.1, "centre_eV": -2.38, "lower_mark_eV": -4.9, "upper_mark_eV": -0.3}, "La 4f": {"electrons_per_atom": 0.2, "centre_eV": -2.1, "lower_mark_eV": -4.0, "upper_mark_eV": -0.3}, "Pt 5d": {"electrons_per_atom": 9.0, "centre_eV": -3.28, "lower_mark_eV": -4.2, "upper_mark_eV": -2.4}, "Sn 5s": {"electrons_per_atom": 1.3, "centre_eV": -7.26, "lower_mark_eV": -7.8, "upper_mark_eV": -4.2}, "Sn 5p": {"electrons_per_atom": 2.8, "centre_eV": -1.86, "lower_mark_eV": -4.0, "upper_mark_eV": -0.5}}, "states_at_the_fermi_level_per_eV_per_atom": 0.6, "mean_states_per_eV_per_atom_in_ranges_from_the_fermi_level": {"−1.5 to 0 eV": 0.57, "−0.3 to 0 eV": 0.57, "0 to 0.3 eV": 0.69, "0 to 1.5 eV": 0.96}, "shares_at_the_fermi_level_percent": {"La 5d": 60, "Sn 5p": 8, "La 4f": 7, "Pt 5d": 6, "the rest": 20}, "states_at_the_fermi_level_per_eV_per_atom_of_its_element": {"La 5d": 0.72, "La 4f": 0.081, "Pt 5d": 0.098, "Sn 5s": 0.015, "Sn 5p": 0.36}}, "ground_state": {"method": "r²SCAN", "program": "our DFT code", "energy_above_hull_meV_per_atom": 49, "magnetic_order": "none"}, "notes_on_the_results": {"notes": ["Within 1.5 eV of the Fermi level the density of states, per eV and atom and averaged over about 0.1 eV, is highest (1.44) at +1.45 eV. Within 1.5 eV of the Fermi level it is lowest (0.42) at the lower end of that range."]}, "run_times": {"this_property": ["Our DFT code, r²SCAN single point with density of states (8 atoms, 216 k-points, 1,440-point k-mesh for the density of states): 53 s on 16 vCPUs (Intel Xeon)."]}}